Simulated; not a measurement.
{"formula": "Pd5Pt", "space_group": "C2/m", "property": "magnetic ground state among collinear orders", "method": {"name": "r²SCAN", "program": "dft", "known_error": "On metals with no moment on V to Ni or in an f shell in our tests, it told rightly whether a magnet has a net moment or is an antiferromagnet in 4 of 7, gave moments to 7 of 18 that have no magnetic order, and made weak magnets' moments several times too large. Its competing phases and elements may have used one too. Put on one zero, their energies agreed within 0.13 meV per atom in nine of ten, but about one magnetic run in fifty ended in another state."}, "notes": ["The moments are spins alone, and a site's is that within a sphere whose radius is about 0.4 of its atom's shortest bond.", "A label such as Pd1 counts that element's sites, in the structure's order.", "The values with spin–orbit coupling rest on a further run, with no atom moved and the spins started along c. All the others leave it out.", "The magnetic orders were compared without spin–orbit coupling, which is strong on Pt, and can change which is lowest."], "caution": "Some of these results are doubtful; see the notes after them.", "structure": {"cell": {"a": 4.797, "b": 8.311, "c": 4.792, "beta": 109.36}, "sites": [["Pd", "2a", 0, 0, 0], ["Pd", "4g", 0, 0.3346, 0], ["Pd", "4h", 0, 0.1671, 0.5], ["Pt", "2d", 0, 0.5, 0.5]], "relaxed_in": "r²SCAN", "starting_structure": "a guess, made by putting other elements into another crystal's structure, and relaxing or resizing it with learned potentials"}, "values": {"magnetic_order": "ferromagnetic", "kind_of_order_is_decided_in_this_method": true, "net_moment_μB_per_formula_unit": 2.4, "magnetisation_T": 0.31, "site_moments_μB": {"Pd1": 0.4, "Pd2": 0.42, "Pd3": 0.39, "Pt": 0.5}, "spin_polarisation_at_fermi_level_percent": -53, "with_spin_orbit": {"sizes_of_spin_moments_μB": {"Pd": 0.29, "Pt": 0.35}, "net_spin_moment_μB_per_formula_unit": 1.69}, "without_it_on_the_same_k_points": {"sizes_of_spin_moments_μB": {"Pd": 0.41, "Pt": 0.51}, "net_spin_moment_μB_per_formula_unit": 2.42}, "list_of_orders": [{"order": "parallel spins", "energy_meV_per_magnetic_atom": 0}, {"order": "no moments", "energy_meV_per_magnetic_atom": 9.2}]}, "ground_state": {"method": "r²SCAN", "program": "dft", "energy_above_hull_meV_per_atom": 2}, "notes_on_the_results": {"notes": ["By their coarse meshes of k-points, the list's energies can be several meV off.", "The polarisation is averaged over about 0.1 eV, and is negative since it favours the minority spin.", "DFT often gives a metal weak moments that the real one lacks, so this one's may not be real.", "This is the lowest state found from 34 collinear starts. The list's distances and energies, per Pd or Pt atom, are from rougher runs with fewer k-points, on the structure relaxed from parallel spins. With the two compared states relaxed and with the full k-points, the best other state lies 6.7 meV per Pd or Pt atom higher.", "Spin–orbit coupling takes the ground state's density of states at the Fermi level from 1.39 to 1.66 per eV per atom. So large a change may come from a sharp peak, and is then unreliable."]}}